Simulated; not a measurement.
{"property": "nucleation of a metal on a surface: a small cluster, flat against heaped", "metal": "Rh", "atoms": 2, "substrate": "bare α-MoO₃(010)", "series": ["Rh clusters on bare α-MoO₃(010), by the number of atoms", "Clusters of 2 atoms on bare α-MoO₃(010), by the metal", "Clusters of 2 Rh atoms, by the substrate"], "slab": "The slab was cut from the bulk crystal, with one double layer of octahedra, of which the lower Mo and two in three of their O are held. Its cell has 72 atoms. The face's indices are those of the setting Pbnm. The slab is one sheet. A metal can give electrons to this oxide's low empty band. Its energies would then depend more on the cell, the k-mesh and any self-trapping, which weren't tested here.", "method": "Plane-wave PAW DFT, with a dipole correction, a 2×2 k-mesh shifted off Γ and 0.03 eV of Gaussian smearing, from which the energies are extrapolated to none. r²SCAN+rVV10 (cutoff 570 eV) chose the structures. PBEsol (510 eV) and rev-vdW-DF2 (510 eV) relaxed those again wherever they give a value, with no wider search. All are on r²SCAN+rVV10's lattice. HSE06+D3(BJ) (510 eV) gives single points on r²SCAN+rVV10's structures. In the DFT code each final energy had a search for lower electronic states with collinear spins, which doesn't try every magnetic order. There is no spin–orbit, zero-point or thermal term, and no vibrations were calculated. The free atom is in each method's lowest state, which needn't be the real atom's.", "search": "The learned potentials PET-MAD-S v1.6.0 and PET-OMat-S v1.0.0 (with D3) and a third one relaxed 350 random, grown and altered starts, and any that split or came within 4.3 Å of its periodic image was dropped. r²SCAN+rVV10 at 450 eV on a 1×1 k-mesh shifted off Γ began to relax 14 of their low structures, and went on with 8, of which 2 had the full settings. A potential also chose some of the relaxations' steps, but every structure here ends on DFT's own forces (at most 0.06 eV/Å, or 0.08 in the other relaxed methods).", "definitions": "A cluster is heaped if an atom sits on top of others, or stands over 1.2 Å above one and clearly further from the slab, so an upright one counts. Any other is called flat, and can be tilted, puckered or even three-dimensional. Either may be a saddle. One under which a bond of the slab has parted counts apart, as reacted. Reactions, alloying and defects weren't searched for. But for their difference, the energies are of the lower of flat and heaped, and a positive binding is a gain.", "known_errors": "This method missed our own marks against measurements. In r²SCAN+rVV10, dimers' binding on metals had a median error of 47% (0.09 eV; always guessing the measured median gives 34%), too strong in 6 of 14, with the right sign in 10 of 11 changes over 0.1 eV. Lone atoms' binding, nearly all on metals, had a median error of 26% (0.53 eV; always guessing the measured median gives 15%), too strong in 21 of 26, with the right sign in 48 of 62 changes over 0.1 eV. Whether the flat cluster of six is the lower gave the observed wetting in 50 of 59 pairs, and wrongly said 'wets' in 9 and 'does not wet' in 0, while guessing that metals alone are wetted gets 50. No nitride, silica or passivated face was among these. A search of twice the effort from another seed, on 25 random pairs of this sort, ended over 0.1 eV lower for 8 of 129 structures and as much higher for 1 (by at most 1.2 eV, or 11% of that one's binding against free atoms). It found 6 forms that the first hadn't, and missed 3. With a denser mesh (and a metal one layer thicker) or a wider sheet, the binding per atom of 12 clusters of four against free atoms moved by at most 0.09 eV (2%). Heaped less flat moved by at most 0.11 eV (10% of its mean size), but for one case whose new search missed the lowest heap, by 2.0 eV.", "doubts": ["Some of these results are doubtful; see the notes after them."], "note": "Its heaped form reaches 1.9 Å deeper than the flat one, into the surface or a hollow of it, and so isn't a mound on top.", "energies_eV": {"heaped less flat, for the whole cluster (positive if flat is lower)": {"r²SCAN+rVV10": 0.26, "PBEsol": 0.12, "rev-vdW-DF2": 0.28, "HSE06+D3(BJ)": -0.13}, "binding per atom, against lone adatoms": {"r²SCAN+rVV10": 0.21, "PBEsol": 0.33, "rev-vdW-DF2": 0.29, "HSE06+D3(BJ)": 0.02}, "binding of the last atom, against a lone adatom": {"r²SCAN+rVV10": 0.42, "PBEsol": 0.66, "rev-vdW-DF2": 0.58, "HSE06+D3(BJ)": 0.05}, "energy per atom over the bulk metal": {"r²SCAN+rVV10": 2.09, "PBEsol": 2.12, "rev-vdW-DF2": 2.06}, "binding per atom, against free atoms": {"r²SCAN+rVV10": 3.7, "PBEsol": 4.56, "rev-vdW-DF2": 4.05, "HSE06+D3(BJ)": 2.93}}, "agreement_on_the_sign": {"heaped less flat, for the whole cluster (positive if flat is lower)": "the methods disagree", "binding per atom, against lone adatoms": "too close to tell, as a value is within 0.04 eV of zero"}, "structures_in_r²SCAN+rVV10": {"surface_cell_ang": [[11.04, 0.0], [0.0, 11.71]], "flat": {"shape": "a line", "raised_atoms": 0, "distances_between_neighbours_ang": [2.53], "each_atom's_nearest_in_the_slab_ang": ["O 1.99, O 1.99", "O 1.99, O 1.99"], "heights_over_the_clean_slab's_highest_atom_but_H_ang": [0.13, 0.2], "largest_move_of_a_slab_atom_but_H_ang": 0.35, "bader_charge_e": 1.03, "atoms'_Hirshfeld_moments_muB": [0.9, 0.9], "moment_of_the_cell_muB": 2.0, "highest_filled_and_lowest_empty_level_on_the_mesh_from_the_vacuum_eV": [-6.54, -5.85], "binding_within_the_cluster_lifted_off_and_frozen_eV": 2.12, "binding_of_that_frozen_cluster_to_the_slab_eV": 5.28, "distance_to_its_periodic_image_ang": 9.2, "atoms_from_its_middle_ang": ["Rh 0.00 1.26 -0.03", "Rh 0.00 -1.26 0.03"], "nearest_slab_atoms_ang": ["O -1.95 1.65 -0.10", "O 1.95 1.65 -0.10", "O 1.96 -1.61 -0.08", "O -1.96 -1.61 -0.08", "Mo 1.79 -1.72 -1.85", "Mo -1.79 -1.73 -1.85", "O 0.00 1.90 -2.61", "Mo -1.78 2.07 -1.83", "Mo 1.78 2.07 -1.83", "O 0.00 -2.08 -2.55", "O -1.82 -0.05 -2.27", "O 1.82 -0.05 -2.27"]}, "heaped": {"shape": "a line", "raised_atoms": 1, "distances_between_neighbours_ang": [2.64], "each_atom's_nearest_in_the_slab_ang": ["O 1.97, O 1.97, O 2.02, O 2.02", "O 1.98, O 1.98"], "heights_over_the_clean_slab's_highest_atom_but_H_ang": [-1.74, 0.3], "largest_move_of_a_slab_atom_but_H_ang": 0.47, "bader_charge_e": 1.47, "atoms'_Hirshfeld_moments_muB": [0.6, 1.1], "moment_of_the_cell_muB": 2.0, "highest_filled_and_lowest_empty_level_on_the_mesh_from_the_vacuum_eV": [-6.46, -6.02], "binding_within_the_cluster_lifted_off_and_frozen_eV": 1.96, "binding_of_that_frozen_cluster_to_the_slab_eV": 5.18, "distance_to_its_periodic_image_ang": 10.3, "atoms_from_its_middle_ang": ["Rh 0.01 0.83 -1.02", "Rh -0.01 -0.83 1.02"], "nearest_slab_atoms_ang": ["O 1.98 0.91 -1.11", "O -1.96 0.91 -1.13", "O -1.98 -1.00 0.92", "O 1.96 -1.00 0.93", "O 0.01 2.85 -1.18", "O 0.00 -1.09 -1.64", "O 0.00 0.85 -3.63", "Mo -1.87 -1.18 -0.85", "Mo 1.86 -1.15 -0.85", "Mo -1.95 2.95 -0.79", "Mo 1.96 2.99 -0.80", "Mo 0.00 2.58 -3.85"]}}, "states_in_HSE06+D3(BJ)": {"flat": {"moment_of_the_cell_muB": 2.0, "highest_filled_and_lowest_empty_level_on_the_mesh_from_the_vacuum_eV": [-7.03, -5.59]}, "heaped": {"moment_of_the_cell_muB": 2.0, "highest_filled_and_lowest_empty_level_on_the_mesh_from_the_vacuum_eV": [-6.82, -5.66]}, "clean slab": {"band_edges_from_the_vacuum_on_a_2x2_mesh_through_Gamma_eV": [-9.62, -6.35]}, "D3's_part_of_heaped_less_flat_which_can_jump_with_coordination_eV": -0.25}, "lone_adatom": {"binding_against_the_free_atom_eV": {"r²SCAN+rVV10": 3.49, "PBEsol": 4.23, "rev-vdW-DF2": 3.76, "HSE06+D3(BJ)": 2.91}, "in_r²SCAN+rVV10": {"each_atom's_nearest_in_the_slab_ang": ["O 1.94, O 1.94"], "heights_over_the_clean_slab's_highest_atom_but_H_ang": [0.2], "largest_move_of_a_slab_atom_but_H_ang": 0.25, "bader_charge_e": 0.61, "atoms'_Hirshfeld_moments_muB": [0.9], "moment_of_the_cell_muB": 1.0, "highest_filled_and_lowest_empty_level_on_the_mesh_from_the_vacuum_eV": [-7.09, -6.12]}}, "free_atom's_unpaired_electrons": {"r²SCAN+rVV10": 3.0, "PBEsol": 3.0, "rev-vdW-DF2": 3.0, "HSE06+D3(BJ)": 3.0}, "bulk_metal_cohesive_energy_eV": {"r²SCAN+rVV10": 5.79, "PBEsol": 6.67, "rev-vdW-DF2": 6.11}, "clean_slab_in_r²SCAN+rVV10": {"band_edges_from_the_vacuum_on_a_2x2_mesh_through_Gamma_eV": [-8.91, -6.58]}, "notes_on_the_results": {"doubts": ["An atom of the heaped cluster lies 1.7 Å below the slab's highest atom but H, and so in the surface or a hollow of it.", "The program questioned the state or energy of the lone adatom in HSE06+D3(BJ) (dispersion_reference_change), the flat cluster in HSE06+D3(BJ) (dispersion_reference_change), the heaped cluster in HSE06+D3(BJ) (dispersion_reference_change) and the clean slab in HSE06+D3(BJ) (dispersion_reference_change)."]}, "run_times": ["relaxations with a learned potential, and not DFT, 6 runs (73 to 74 atoms): 1 to 5 s each on one shared H100.", "search for a cluster's structures on the learned potential PET-MAD-S v1.6.0, 2 runs (73 to 74 atoms): 249 to 757 s each on 8 vCPUs (AMD EPYC, Intel Xeon).", "search for a cluster's structures on the learned potential PET-OMat-S v1.0.0, 2 runs (73 to 74 atoms): 188 to 501 s each on 8 vCPUs (AMD EPYC, Intel Xeon).", "r²SCAN+rVV10 points of a first look at a cluster, in the DFT code, 13 runs (73 to 74 atoms): 176 to 846 s each on 8 vCPUs (AMD EPYC 9755, Intel Xeon).", "r²SCAN+rVV10 points of a first look at a cluster (first steps chosen on PET-MAD-S v1.6.0, corrected to them), in the DFT code, 4 runs (73 to 74 atoms): 270 to 400 s each on 8 vCPUs (AMD EPYC 9755).", "r²SCAN+rVV10 points of a first look at a cluster (first steps chosen on PET-OMat-S v1.0.0, corrected to them), in the DFT code, 5 runs (73 to 74 atoms): 221 to 408 s each on 8 vCPUs (AMD EPYC 9755).", "r²SCAN+rVV10 points that relax a cluster, in the DFT code, 6 runs (73 to 74 atoms): 244 to 944 s each on 8 vCPUs (AMD EPYC 9755, Intel Xeon).", "r²SCAN+rVV10 points that relax a cluster (first steps chosen on PET-OMat-S v1.0.0, corrected to them), in the DFT code, 3 runs (74 atoms): 680 to 1,872 s each on 8 vCPUs (AMD EPYC, AMD EPYC 9755, Intel Xeon).", "r²SCAN+rVV10 points that relax a cluster (first steps chosen on PET-MAD-S v1.6.0, corrected to them), in the DFT code, 3 runs (74 atoms): 286 to 2,175 s each on 8 vCPUs (AMD EPYC 9755, Intel Xeon).", "r²SCAN+rVV10 points that relax a cluster, with the search for lower states, in the DFT code, 2 runs (73 to 74 atoms): 319 to 510 s each on 16 vCPUs (AMD EPYC).", "r²SCAN+rVV10 points that relax a cluster, with the search for lower states (first steps chosen on PET-OMat-S v1.0.0, corrected to them), in the DFT code (74 atoms): 1,487 s on 16 vCPUs (Intel Xeon 6975P-C).", "PBEsol points that relax a cluster, with the search for lower states, in the DFT code, 2 runs (73 to 74 atoms): 269 to 334 s each on 16 vCPUs (Intel Xeon, Intel Xeon 6975P-C).", "rev-vdW-DF2 points that relax a cluster, with the search for lower states, in the DFT code, 2 runs (73 to 74 atoms): 355 to 687 s each on 16 vCPUs (Intel Xeon).", "HSE06+D3(BJ) single point of a cluster on its slab, with the search for lower states, in the DFT code, 3 runs (73 to 74 atoms): 1,105 to 3,857 s each on 32 vCPUs (AMD EPYC 9755, Intel Xeon).", "r²SCAN+rVV10 single points of a cluster lifted off its slab, with the search for lower states, in the DFT code, 2 runs (2 atoms): 194 to 210 s each on 8 vCPUs (AMD EPYC).", "PBEsol points that relax a cluster, with the search for lower states (first steps chosen on PET-OMat-S v1.0.0, corrected to them), in the DFT code (74 atoms): 524 s on 16 vCPUs (Intel Xeon).", "rev-vdW-DF2 points that relax a cluster, with the search for lower states (first steps chosen on PET-OMat-S v1.0.0, corrected to them), in the DFT code (74 atoms): 508 s on 16 vCPUs (AMD EPYC).", "r²SCAN+rVV10 relaxation of a clean slab (72 atoms): 167 s on 16 vCPUs (AMD EPYC).", "test of whether clusters break a slab's bonds, on the learned potential PET-MAD-S v1.6.0 (76 atoms): 210 s on 4 vCPUs (AMD EPYC).", "test of whether clusters break a slab's bonds, on the learned potential PET-OMat-S v1.0.0 (76 atoms): 172 s on 4 vCPUs (AMD EPYC).", "drawing of a cluster's random starts, 14 runs (73 to 78 atoms): 3 to 4 s each on 4 vCPUs (AMD EPYC, Intel Xeon).", "PBEsol relaxation of a clean slab, 2 runs (72 atoms): 11 to 157 s each on 16 vCPUs (AMD EPYC 9R45, Intel Xeon).", "rev-vdW-DF2 relaxation of a clean slab, 2 runs (72 atoms): 35 to 99 s each on 16 vCPUs (AMD EPYC, Intel Xeon).", "r²SCAN+rVV10 single point of a clean slab, with the search for lower states, in the DFT code (72 atoms): 220 s on 16 vCPUs (Intel Xeon).", "r²SCAN+rVV10 states of a free atom in the DFT code (1 atoms): 56 s on 8 vCPUs (AMD EPYC).", "r²SCAN+rVV10 relaxation of a bulk metal in the DFT code (1 atoms): 12 s on 8 vCPUs (AMD EPYC).", "r²SCAN+rVV10 single point of a clean slab, for its band edges, in the DFT code (72 atoms): 9 s on 32 vCPUs (AMD EPYC).", "PBEsol single point of a clean slab, with the search for lower states, in the DFT code (72 atoms): 57 s on 16 vCPUs (AMD EPYC).", "PBEsol states of a free atom in the DFT code (1 atoms): 18 s on 8 vCPUs (AMD EPYC).", "PBEsol relaxation of a bulk metal in the DFT code (1 atoms): 8 s on 8 vCPUs (AMD EPYC).", "rev-vdW-DF2 single point of a clean slab, with the search for lower states, in the DFT code (72 atoms): 156 s on 16 vCPUs (Intel Xeon).", "rev-vdW-DF2 states of a free atom in the DFT code (1 atoms): 38 s on 8 vCPUs (AMD EPYC).", "rev-vdW-DF2 relaxation of a bulk metal in the DFT code (1 atoms): 8 s on 8 vCPUs (AMD EPYC).", "HSE06+D3(BJ) single point of a clean slab, with the search for lower states, in the DFT code (72 atoms): 1,991 s on 32 vCPUs (AMD EPYC 9755).", "HSE06+D3(BJ) states of a free atom in the DFT code (1 atoms): 57 s on 8 vCPUs (AMD EPYC).", "HSE06+D3(BJ) single point of a clean slab, for its band edges, in the DFT code (72 atoms): 55 s on 32 vCPUs (AMD EPYC 9755)."]}